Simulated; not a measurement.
{"formula": "SrHg4F10", "space_group": "I4/m", "property": "band gap", "method": {"name": "HSE06, without phonons or spin–orbit coupling, but for the values that name the coupling", "program": "dft", "known_error": "In our tests on 150 semiconductors to which it gave 1 to 4 eV, HSE06 missed the measured gap by 0.3 eV on average, and was up to about 1 eV too narrow in ionic ones."}, "notes": ["The change that spin–orbit coupling makes to the gap is from HSE06 made self-consistent with it.", "In our tests on 16 gaps under 4 eV, HSE06 with the coupling was 0.2 eV narrower than measured on average, and it can be 1 eV narrower in an ionic crystal."], "structure": {"cell": {"a": 8.848, "c": 5.599}, "sites": [["Sr", "2a", 0, 0, 0], ["Hg", "8h", 0.198, 0.4006, 0], ["F", "4d", 0, 0.5, 0.25], ["F", "16i", 0.1012, 0.2043, 0.2548]], "relaxed_in": "r²SCAN", "starting_structure": "a guess, made by putting other elements into another crystal's structure, and relaxing or resizing it with learned potentials"}, "values": {"band_gap_eV": 3.49, "gap_type": "direct", "valence_top_at": "Γ", "conduction_bottom_at": "Γ", "least_direct_gap_eV": 3.49, "band_gap_with_spin_orbit_eV": 3.2, "least_direct_gap_with_spin_orbit_eV": 3.2}, "ground_state": {"method": "r²SCAN", "program": "dft", "energy_above_hull_meV_per_atom": 5, "band_gap_eV": 2.14, "band_gap_with_spin_orbit_eV": 1.81, "magnetic_order": "none"}, "run_times": {"this_property": ["HSE06 single point with band energies (15 atoms, 45 k-points, bands at 4 k-points): 23 s on 16 vCPUs (Intel Xeon).", "HSE06 single point (15 atoms, 3×3×3 k-mesh): 9 s on 16 vCPUs (Intel Xeon).", "HSE06+SOC single point (15 atoms, 3×3×3 k-mesh): 97 s on 16 vCPUs (Intel Xeon).", "Together these used 34 vCPU-minutes."]}}